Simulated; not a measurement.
{"material": "P4/mmm TiAl(001) on P-3m1 CaCd₂As₂(10-11)", "family": "metals on semiconductors and insulators", "design": {"substrate": "CaCd2As2", "film": "TiAl", "fit": 1}, "method": "One abrupt interface between two stoichiometric slabs in vacuum, at 0 K, with the film strained to the substrate. Indices are on the axes of each space group's standard setting. Each crystal was relaxed beforehand in r²SCAN+rVV10 in VASP. The learned potential PET-MAD ranked its faces and endings, and with D3 chose the arrangement, and but for magnetic metals and some other magnets set the film's thinning and inner displacements and each slab's far face, which DFT holds as they are. r²SCAN+rVV10 in our DFT code (PAW, 480 eV, dipole correction) relaxed up to 6 Å on each side of the interface, and the same atoms of each slab alone, for up to three pairs of endings. The values are those of the pair with the highest work of separation less the cost of its two cuts, which is the potential's less what the bare slabs gain in DFT. Band edges are those of the unstrained bulk crystals in HSE06, plus any spin–orbit shift from r²SCAN in VASP, lined up by the atoms' potentials in each slab's middle, and followed to the interface along any field there.", "check_against_measurements": {"summary": "The barriers were compared with published measurements on 249 pairs, whatever face was measured and with a pair's two barriers related by its measured gap, and were 0.45 eV off for electrons and 0.53 for holes (root mean square), with the largest misses on wide gaps. Their differences between two substrates under one metal beat predicting none, though for electrons only narrowly without the gaps of over 5 eV, but those between two metals on one substrate didn't: they were 0.44 eV off against 0.38, though 70% of those measured at 0.2 eV or more had the right sign. The works were compared with those of 62 pairs, mostly from liquid drops on ceramics or glass and then raised by 28% (the median by which the solid metals' calculated surface energies exceed their liquids' measured surface tensions), and were 0.76 J/m² too high on average, most of all on nitrides, SiC and diamond, and their differences were worse than predicting none (1.04 against 0.54 J/m²). The dipole is unchecked. Where two metals' barriers were calculated to differ by 0.65 eV or more, the measured difference was typically a third of that, so a ranking of metals is the calculation's, and may not hold in real contacts. The 25 electron barriers that were calculated at 0.6 eV or less, with 1.5 eV or more for holes, were 0.5 eV too low on average. About a fifth of the library was added after this comparison: most of its magnets, ordered alloys and semimetals, every crystal of over 24 atoms, and those with Pr, Nd or a noble gas. Eleven electron barriers with those metals, seven of them Cr's, were then 0.77 eV off, or 0.43 without Cr on BN, which was 2.2 eV too low. Three more were stopped unfinished.", "properties": {"electron barrier": {"bar": "missed, with an error in a change of substrate of 0.63 eV, against a bar of 0.40 and 1.31 for predicting no change", "least_change_taken_as_resolved": "0.65 eV"}, "hole barrier": {"bar": "missed, with an error in a change of substrate of 0.80 eV, against a bar of 0.40 and 1.71 for predicting no change", "least_change_taken_as_resolved": "0.8 eV"}}, "failed": {"a barrier's change between two metals on one substrate": "an error of 0.44 eV, against a bar of 0.40 and 0.38 for predicting no change", "work of separation": "an error in a change of 1.04 J/m², against a bar of 0.45 and 0.54 for predicting no change"}}, "known_limit": "Against measurements of liquid metals on crystals with a gap, this method's works of separation did worse than predicting no change. They are those of ideal, clean faces, and can be many times the measured ones, above all on diamond, SiC and nitrides.", "warnings": ["Nothing tests how far the two crystals would react in time, or whether this interface could be grown. Other faces, endings or oxygen contents can give very different values."], "caution": "Some of these results are doubtful; see the notes after them.", "substrate": {"formula": "CaCd2As2", "space_group": "P-3m1", "lattice_lengths_A": [4.398, 4.398, 7.155], "face": "(10-11)", "cells_in_the_ending": 1, "outer_planes_before_relaxing": "Cd, As at 0.7 Å, Ca at 1.0 Å, As at 1.3 Å", "on_the_relaxed_bare_face": "each element's outermost atom lies at a depth of 0.0 Å for Cd, 0.1 Å for As and 0.6 Å for Ca", "hse06_gap_eV": 0.91, "r2scan_rvv10_gap_without_spin_orbit_coupling_eV": 0.77, "spin_orbit_coupling_included": true, "bare_ionisation_energy_eV": 4.12, "bare_electron_affinity_eV": 3.21}, "film": {"formula": "TiAl", "space_group": "P4/mmm", "lattice_lengths_A": [2.806, 2.806, 4.061], "face": "(001)", "cells_in_the_ending": 1, "outer_planes_before_relaxing": "Ti, Al at 2.0 Å", "on_the_relaxed_bare_face": "each element's outermost atom lies at a depth of 0.0 Å for Ti and 1.9 Å for Al", "note": "The lattice lengths are the unstrained crystal's, and the bare levels the strained film's.", "bare_work_function_eV": 4.68}, "fit": "9 cells of TiAl(001) on 2 of CaCd₂As₂(10-11), with [100] along [2-1-1-3], in 71.3 Å² and 124 atoms; the film is strained by +3.3% and −2.7% in the plane and −0.2% along its normal", "values": {"electron_barrier_eV": 0.24, "hole_barrier_eV": 0.67, "work_of_separation_J_per_m2": 2.85, "shortest_distance_across_A": 2.54, "interface_dipole_eV": 1.23}, "standard_errors": {}, "definitions": {"electron_barrier_eV": "The substrate's conduction edge less the Fermi level.", "hole_barrier_eV": "The Fermi level less the substrate's valence edge.", "work_of_separation_J_per_m2": "The energy to part the interface into two relaxed slabs, with the film still strained.", "shortest_distance_across_A": "The shortest distance between an atom of the substrate and one of the film.", "interface_dipole_eV": "How far joining raises the film's levels against the substrate's, from where a common vacuum level puts them."}, "search": ["the learned potential PET-MAD, with D3's dispersion, relaxed 32 placings of 2 pairs of endings, and has a work of separation of 2.90 J/m² for this one", "CaCd₂As₂ ends, before relaxing and in one cell of its face, in Cd, As at 0.7 Å, Ca at 1.0 Å, As at 1.3 Å", "TiAl ends, before relaxing and in one cell of its face, in Ti, Al at 2.0 Å"], "other_endings": [], "bonding": "shortest distance across 2.54 Å (Ti–As, the film's atom first); contacts within 1.17 times their covalent radii and 0.7 Å of both atoms' shortest: Ti–As 22.4 per nm² at 2.54–2.93 Å, Ti–Cd 16.8 per nm² at 2.94–3.15 Å", "structure": {"cell_A": [[2.199, 8.105, 0.0], [-8.795, 0.0, 0.0], [0.0, 0.0, 48.0]], "symbols": "Cd As Ca As Cd Cd As Ca As Cd Cd As Ca As Cd Cd As Ca As Cd Cd As Ca As Cd Cd As Ca As Cd Cd As Ca As Cd Cd As Ca As Cd Cd As Ca As Cd Cd As Ca As Cd Cd As Ca As Cd Cd As Ca As Cd Cd As Ca As Cd Cd As Ca As Cd Al Ti Al Ti Al Ti Al Ti Al Ti Al Ti Al Ti Al Ti Al Ti Al Ti Al Ti Al Ti Al Ti Al Ti Al Ti Al Ti Al Ti Al Ti Al Ti Al Ti Al Ti Al Ti Al Ti Al Ti Al Ti Al Ti Al Ti", "substrate_atoms": 70, "positions_from_the_learned_potential_A": [[-4.4, 2.01, 7.36], [-2.2, 3.46, 7.5], [-4.4, 5.5, 7.99], [-2.21, 7.56, 8.12], [-2.2, 0.72, 9.03], [-2.2, 3.74, 10.18], [-4.4, 5.15, 10.94], [-2.2, 7.26, 11.24], [-2.2, 1.27, 11.62], [-4.4, 2.67, 12.26], [-4.4, 5.54, 13.61], [-2.2, 6.97, 14.29], [-2.2, 0.95, 14.61], [-4.4, 3.03, 14.94], [-2.2, 4.46, 15.62], [-2.2, 7.33, 16.97], [-2.2, 0.65, 17.65], [-4.4, 2.74, 17.98], [-2.2, 4.82, 18.3], [-4.4, 6.25, 18.98], [-2.2, 1.02, 20.33], [-4.4, 2.44, 21.01], [-2.2, 4.53, 21.34], [-4.4, 6.61, 21.67], [-2.2, 8.04, 22.35], [-4.4, 2.81, 23.69], [-2.18, 4.23, 24.3], [-4.39, 6.27, 24.45], [-4.52, 0.25, 24.97], [-2.31, 1.43, 25.84], [-2.07, 4.1, 26.86], [-3.55, 5.2, 28.85], [-2.57, 7.72, 27.8], [0.09, 6.92, 28.82], [-3.99, 2.45, 28.41], [-0.0, 2.01, 7.36], [-6.6, 3.46, 7.5], [-0.01, 5.5, 7.99], [-6.6, 7.56, 8.12], [-6.6, 0.72, 9.03], [-6.6, 3.74, 10.18], [-0.0, 5.15, 10.94], [-6.6, 7.26, 11.24], [-6.6, 1.27, 11.62], [0.0, 2.67, 12.26], [-0.0, 5.54, 13.61], [-6.6, 6.97, 14.29], [-6.6, 0.95, 14.61], [-0.0, 3.03, 14.94], [-6.6, 4.46, 15.62], [-6.6, 7.33, 16.97], [-6.6, 0.65, 17.65], [0.0, 2.74, 17.98], [-6.6, 4.82, 18.3], [0.0, 6.25, 18.98], [-6.6, 1.02, 20.33], [0.0, 2.44, 21.01], [-6.6, 4.53, 21.34], [-0.0, 6.61, 21.67], [-6.6, 8.04, 22.35], [-0.0, 2.81, 23.69], [-6.59, 4.25, 24.65], [-0.0, 6.31, 24.57], [0.01, 0.23, 25.08], [-6.65, 1.79, 25.88], [-6.67, 3.05, 28.43], [-0.38, 3.98, 28.88], [-6.23, 6.07, 27.58], [-7.43, 0.43, 28.94], [-1.32, 1.4, 28.47], [-3.31, 5.02, 40.64], [-1.59, 5.92, 38.73], [-3.31, 5.02, 36.69], [-1.6, 5.92, 34.7], [-3.3, 5.03, 32.67], [-1.59, 5.93, 30.62], [-5.99, 5.92, 40.64], [-4.28, 6.82, 38.73], [-5.99, 5.92, 36.69], [-4.28, 6.82, 34.68], [-6.01, 5.91, 32.67], [-4.31, 6.84, 30.71], [0.11, 6.82, 40.64], [1.83, 7.72, 38.73], [0.11, 6.82, 36.69], [1.82, 7.71, 34.69], [0.09, 6.81, 32.68], [1.78, 7.7, 30.69], [-4.04, 2.31, 40.64], [-2.33, 3.21, 38.73], [-4.04, 2.31, 36.69], [-2.33, 3.22, 34.69], [-4.02, 2.33, 32.67], [-2.29, 3.27, 30.67], [-6.73, 3.22, 40.64], [-5.02, 4.11, 38.73], [-6.73, 3.21, 36.69], [-5.01, 4.12, 34.68], [-6.72, 3.22, 32.68], [-5.04, 4.13, 30.69], [-0.62, 4.12, 40.64], [1.09, 5.02, 38.73], [-0.62, 4.11, 36.69], [1.09, 5.01, 34.69], [-0.62, 4.12, 32.68], [1.1, 5.0, 30.67], [-2.57, 7.72, 40.64], [-3.06, 0.51, 38.73], [-2.57, 7.72, 36.69], [-3.06, 0.52, 34.69], [-2.56, 7.72, 32.66], [-3.07, 0.54, 30.69], [-7.46, 0.51, 40.64], [-5.75, 1.41, 38.73], [-7.46, 0.51, 36.69], [-5.74, 1.42, 34.69], [-7.46, 0.5, 32.7], [-5.72, 1.41, 30.71], [-1.35, 1.41, 40.64], [0.36, 2.31, 38.73], [-1.35, 1.41, 36.69], [0.36, 2.31, 34.68], [-1.37, 1.42, 32.68], [0.38, 2.25, 30.75]], "relaxed_positions_A": [[-4.4, 2.01, 7.36], [-2.2, 3.46, 7.5], [-4.4, 5.5, 7.99], [-2.21, 7.56, 8.12], [-2.2, 0.72, 9.03], [-2.2, 3.74, 10.18], [-4.4, 5.15, 10.94], [-2.2, 7.26, 11.24], [-2.2, 1.27, 11.62], [-4.4, 2.67, 12.26], [-4.4, 5.54, 13.61], [-2.2, 6.97, 14.29], [-2.2, 0.95, 14.61], [-4.4, 3.03, 14.94], [-2.2, 4.46, 15.62], [-2.2, 7.33, 16.97], [-2.2, 0.65, 17.65], [-4.4, 2.74, 17.98], [-2.2, 4.82, 18.3], [-4.4, 6.25, 18.98], [-2.2, 1.02, 20.33], [-4.4, 2.44, 21.01], [-2.2, 4.53, 21.34], [-4.4, 6.61, 21.67], [-2.2, 8.04, 22.35], [-4.4, 2.81, 23.69], [-2.19, 4.25, 24.31], [-4.4, 6.32, 24.45], [-4.49, 0.27, 24.98], [-2.27, 1.45, 25.88], [-2.03, 4.15, 26.88], [-3.55, 5.17, 28.91], [-2.57, 7.69, 27.82], [0.06, 6.91, 28.91], [-3.99, 2.44, 28.46], [-0.0, 2.01, 7.36], [-6.6, 3.46, 7.5], [-0.01, 5.5, 7.99], [-6.6, 7.56, 8.12], [-6.6, 0.72, 9.03], [-6.6, 3.74, 10.18], [-0.0, 5.15, 10.94], [-6.6, 7.26, 11.24], [-6.6, 1.27, 11.62], [0.0, 2.67, 12.26], [0.0, 5.54, 13.61], [-6.6, 6.97, 14.29], [-6.6, 0.95, 14.61], [0.0, 3.03, 14.94], [-6.6, 4.46, 15.62], [-6.6, 7.33, 16.97], [-6.6, 0.65, 17.65], [0.0, 2.74, 17.98], [-6.6, 4.82, 18.3], [0.0, 6.25, 18.98], [-6.6, 1.02, 20.33], [0.0, 2.44, 21.01], [-6.6, 4.53, 21.34], [0.0, 6.61, 21.67], [-6.6, 8.04, 22.35], [0.0, 2.81, 23.69], [-6.59, 4.31, 24.49], [0.01, 6.34, 24.55], [0.06, 0.28, 25.07], [-6.56, 1.95, 25.93], [-6.68, 2.98, 28.53], [-0.37, 3.98, 28.9], [-6.28, 6.02, 27.65], [-7.42, 0.35, 28.98], [-1.33, 1.39, 28.54], [-3.32, 5.0, 40.7], [-1.61, 5.9, 38.79], [-3.32, 5.0, 36.75], [-1.61, 5.9, 34.75], [-3.3, 5.0, 32.73], [-1.6, 5.91, 30.7], [-6.0, 5.9, 40.7], [-4.29, 6.8, 38.79], [-6.0, 5.9, 36.75], [-4.29, 6.79, 34.74], [-6.02, 5.88, 32.73], [-4.33, 6.79, 30.79], [0.1, 6.8, 40.7], [1.81, 7.7, 38.79], [0.1, 6.8, 36.75], [1.81, 7.7, 34.75], [0.09, 6.8, 32.74], [1.78, 7.69, 30.76], [-4.05, 2.3, 40.7], [-2.34, 3.2, 38.79], [-4.05, 2.29, 36.75], [-2.33, 3.2, 34.74], [-4.03, 2.31, 32.72], [-2.29, 3.26, 30.74], [-6.74, 3.2, 40.7], [-5.03, 4.1, 38.79], [-6.74, 3.2, 36.75], [-5.02, 4.1, 34.73], [-6.74, 3.2, 32.73], [-5.04, 4.09, 30.77], [-0.63, 4.1, 40.7], [1.08, 5.0, 38.79], [-0.63, 4.1, 36.75], [1.08, 4.99, 34.75], [-0.62, 4.1, 32.73], [1.08, 4.99, 30.73], [-2.58, 7.7, 40.7], [-3.07, 0.49, 38.79], [-2.58, 7.7, 36.75], [-3.07, 0.5, 34.74], [-2.57, 7.69, 32.73], [-3.08, 0.53, 30.77], [-7.47, 0.49, 40.7], [-5.76, 1.39, 38.79], [-7.47, 0.49, 36.75], [-5.75, 1.39, 34.73], [-7.48, 0.48, 32.76], [-5.76, 1.35, 30.82], [-1.36, 1.4, 40.7], [0.35, 2.29, 38.79], [-1.36, 1.39, 36.75], [0.35, 2.3, 34.75], [-1.37, 1.41, 32.73], [0.37, 2.23, 30.78]], "largest_force_eV_per_A": 0.06}, "notes_on_the_results": {"warnings": ["The joined cell has rearranged, moving an atom of As in CaCd₂As₂ by 3.3 Å, and another search could end elsewhere.", "The crystals have begun to react or mix, and the values include that. These atoms have lost at least half of their shortest bonds to their own crystal, and are bonded to the other: 1 As of CaCd₂As₂ (from Cd to Ti), 2 Cd of CaCd₂As₂ (from As to Ti) and 1 As of CaCd₂As₂ (from Ca to Ti)."]}, "run_times": ["structure search with the learned potential PET-MAD and D3 (124 atoms): 226 s on 16 vCPUs (Intel Xeon).", "r²SCAN+rVV10 potentials and edges of a bulk crystal in our DFT code (5 atoms): 4 s on 16 vCPUs (AMD EPYC).", "HSE06 band edges of a bulk crystal in our DFT code (5 atoms): 9 s on 16 vCPUs (AMD EPYC).", "r²SCAN+rVV10 relaxation of a slab in our DFT code, 3 runs (54 to 124 atoms): 23 to 251 s each on 16 vCPUs (AMD EPYC, Intel Xeon).", "r²SCAN+rVV10 single point of a slab in our DFT code, 3 runs (54 to 124 atoms): 76 to 274 s each on 16 vCPUs (Intel Xeon)."]}